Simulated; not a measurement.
{"series": "Single impacts of Cl at 5 eV on fluorinated monoclinic HfO₂(-111), with 18.3 F per nm², along the normal", "what_changes": "the aim", "about": "These values are gathered from the members' own records, and the series may have further members that aren't given here. A pair of members is compared in the methods that have both. The methods disagree on it if two put it in opposite orders, each by more than any stated margin, and it's otherwise too close to tell if one is within that margin. Signs are counted likewise. A percentage is null where the mean size is within the margin. Agreement between methods doesn't show that they're right.", "quantities": [{"quantity": "the share of its energy that the projectile takes away, in %", "methods_and_checks": ["Each value is from one trajectory of a neutral atom into a slab at rest, by Born–Oppenheimer dynamics in VASP in the functional that is named. It hasn't been checked against measurements. The periodic cells are small, which can change what leaves and the damage. Such cells were tested against much larger ones with Ar, on a learned potential. Where either cell lost an atom off its top, both lost as many in about 70%. The counts of broken bonds differed by 28% of their mean. Bonds are judged by distance."], "members": [{"member": "a point 0.1 Å from the highest Hf atom", "note": "In r²SCAN: The Cl is reflected, and keeps 0.36 eV (7.1% of its energy). Nothing else leaves within 637 fs. No bond is left broken or new. Its own record lists a doubt.", "r²SCAN": 7.1}, {"member": "point 1 of an evenly scattered sequence", "note": "In r²SCAN: The Cl is reflected, and keeps 0.34 eV (6.8% of its energy). Nothing else leaves within 394 fs. Once relaxed, atoms of the slab that have moved by over 1 Å: none. The furthest move is 0.51 Å. Bonds between its remaining atoms that are broken: 1 Hf–F. New ones: none. That is only a rearrangement, within 0.2 eV of the untouched slab's energy. Its own record lists a doubt.", "r²SCAN": 6.8}]}, {"quantity": "the projectile's greatest depth beneath the host's highest atom, in Å", "methods_and_checks": ["Each value is from one trajectory of a neutral atom into a slab at rest, by Born–Oppenheimer dynamics in VASP in the functional that is named. It hasn't been checked against measurements."], "members": [{"member": "a point 0.1 Å from the highest Hf atom", "note": "Its own record lists a doubt.", "r²SCAN": -2.04}, {"member": "point 1 of an evenly scattered sequence", "note": "Its own record lists a doubt.", "r²SCAN": -1.28}]}, {"quantity": "the greatest kinetic energy of any of the slab's atoms, in eV", "methods_and_checks": ["Each value is from one trajectory of a neutral atom into a slab at rest, by Born–Oppenheimer dynamics in VASP in the functional that is named. It hasn't been checked against measurements."], "members": [{"member": "a point 0.1 Å from the highest Hf atom", "note": "Its own record lists a doubt.", "r²SCAN": 3.01}, {"member": "point 1 of an evenly scattered sequence", "note": "Its own record lists a doubt.", "r²SCAN": 1.13}]}, {"quantity": "the potential energy at the step with the greatest force on the projectile, in eV", "methods_and_checks": ["Single points in VASP on structures from one r²SCAN trajectory for each member, counted from the slab at rest and the projectile far away. All the methods share those structures, and what an impact leaves is partly chance, so their agreement doesn't make a jump between members a trend. No such energy has been checked against a measurement."], "members": [{"member": "a point 0.1 Å from the highest Hf atom", "note": "Its own record lists a doubt.", "r²SCAN": 2.11, "r²SCAN+rVV10": 2.0, "PBEsol": 1.8, "RPBE": 2.39}, {"member": "point 1 of an evenly scattered sequence", "note": "Its own record lists a doubt.", "r²SCAN": 1.43, "r²SCAN+rVV10": 1.25, "PBEsol": 1.13, "RPBE": 1.89, "HSE06": 1.55}], "agreement": {"margin": 0.2, "all methods": {"on_each_member's_sign": {"agree": 2, "disagree": 0}, "on_each_pair's_order": {"agree": 1, "disagree": 0}}, "r²SCAN+rVV10 against r²SCAN": {"on_each_member's_sign": {"agree": 2, "disagree": 0}, "on_each_pair's_order": {"agree": 1, "disagree": 0}, "mean_difference": -0.145, "mean_absolute_difference_as_percent_of_the_mean_size": 8.2, "mean_absolute_difference_in_changes_between_members_as_percent_of_their_mean_size": 10.3}, "PBEsol against r²SCAN": {"on_each_member's_sign": {"agree": 2, "disagree": 0}, "on_each_pair's_order": {"agree": 1, "disagree": 0}, "mean_difference": -0.305, "mean_absolute_difference_as_percent_of_the_mean_size": 17.2, "mean_absolute_difference_in_changes_between_members_as_percent_of_their_mean_size": 1.5}, "RPBE against r²SCAN": {"on_each_member's_sign": {"agree": 2, "disagree": 0}, "on_each_pair's_order": {"agree": 1, "disagree": 0}, "mean_difference": 0.37, "mean_absolute_difference_as_percent_of_the_mean_size": 20.9, "mean_absolute_difference_in_changes_between_members_as_percent_of_their_mean_size": 26.5}}}]}